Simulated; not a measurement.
{"material": "Fm-3m Ni(111) on R-3 ZnPdF₆(0001)", "family": "metals on semiconductors and insulators", "design": {"substrate": "ZnPdF6", "film": "Ni", "fit": 1}, "method": "Our DFT code. r²SCAN+rVV10 with PAW at 480 eV and a dipole correction, on two stoichiometric slabs that meet at one interface, in vacuum. A metal's slab is about 12 Å thick, and another's about 18 to 22 Å, or less in the densest crystals. The learned potential PET-MAD, with D3, thins the strained film, relaxes each slab's far face, and searches the placings of a few stored endings. It moves a magnetic metal, and some other magnets, only as a whole, and those thin as a usual metal does. For up to three pairs of endings, DFT then relaxes up to 6 Å on each side of the interface, with the rest of the film rigid, and the same atoms of each slab alone. The values are those of the pair with the highest work of separation less the cost of its two cuts, which is the potential's less what the bare slabs gain in DFT. Band edges are the unstrained bulk crystals' in HSE06, plus spin–orbit shifts from r²SCAN in VASP where an element is as heavy as Cu (in a magnet, only with Se, Br, Te or I). They are lined up by the atoms' potentials in each slab's middle, and followed to the interface along any field there. Where a metal's carriers enter r²SCAN's own bands, they are read just behind the relaxed atoms. The crystals were relaxed once beforehand in VASP's r²SCAN+rVV10, and PET-MAD ranked their faces.", "check_against_measurements": {"summary": "The barriers were compared with published measurements on 249 pairs, whatever face was measured and with a pair's two barriers related by its measured gap, and were 0.45 eV off for electrons and 0.53 for holes (root mean square), with the largest misses on wide gaps. Their differences between two substrates under one metal beat predicting none, though for electrons only narrowly without the gaps of over 5 eV, but those between two metals on one substrate didn't: they were 0.44 eV off against 0.38, though 70% of those measured at 0.2 eV or more had the right sign. The works were compared with those of 62 pairs, mostly from liquid drops on ceramics or glass and then raised by 28% (the median by which the solid metals' calculated surface energies exceed their liquids' measured surface tensions), and were 0.76 J/m² too high on average, most of all on nitrides, SiC and diamond, and their differences were worse than predicting none (1.04 against 0.54 J/m²). The dipole is unchecked. Where two metals' barriers were calculated to differ by 0.65 eV or more, the measured difference was typically a third of that, so a ranking of metals is the calculation's, and may not hold in real contacts. The 25 electron barriers that were calculated at 0.6 eV or less, with 1.5 eV or more for holes, were 0.5 eV too low on average. About a fifth of the library was added after this comparison: most of its magnets, ordered alloys and semimetals, every crystal of over 24 atoms, and those with Pr, Nd or a noble gas. Eleven electron barriers with those metals, seven of them Cr's, were then 0.77 eV off, or 0.43 without Cr on BN, which was 2.2 eV too low. Three more were stopped unfinished.", "properties": {"electron barrier": {"bar": "missed, with an error in a change of substrate of 0.63 eV, against a bar of 0.40 and 1.31 for predicting no change", "least_change_taken_as_resolved": "0.65 eV"}, "hole barrier": {"bar": "missed, with an error in a change of substrate of 0.80 eV, against a bar of 0.40 and 1.71 for predicting no change", "least_change_taken_as_resolved": "0.8 eV"}}, "failed": {"a barrier's change between two metals on one substrate": "an error of 0.44 eV, against a bar of 0.40 and 0.38 for predicting no change", "work of separation": "an error in a change of 1.04 J/m², against a bar of 0.45 and 0.54 for predicting no change"}}, "known_limit": "Against measurements of liquid metals on crystals with a gap, this method's works of separation did worse than predicting no change. They are those of ideal, clean faces, and can be many times the measured ones, above all on diamond, SiC and nitrides. Our DFT code often warns that a k-mesh, which is shifted off Γ, lacks the crystal's symmetry. For 107 bulk crystals with that warning, the HSE06 gaps were within 0.1 eV of VASP's. Its effect on the slabs is untested.", "no_result": "In the learned potential PET-MAD the two crystals' atoms mix at once, so the search found no abrupt interface.", "run_times": ["r²SCAN+rVV10 potentials and edges of a bulk crystal in our DFT code (8 atoms): 8 s on 16 vCPUs (AMD EPYC).", "HSE06 band edges of a bulk crystal in our DFT code (8 atoms): 15 s on 16 vCPUs (AMD EPYC)."]}